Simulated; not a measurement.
{"material": "Cmce CoGe₂(110) on P6₃mc InN(11-20)", "family": "metals on semiconductors and insulators", "design": {"substrate": "InN", "film": "CoGe2", "fit": 1}, "method": "One abrupt interface between two stoichiometric slabs in vacuum, at 0 K, with the film strained to the substrate. Indices are on the axes of each space group's standard setting. Each crystal was relaxed beforehand in r²SCAN+rVV10 in VASP. The learned potential PET-MAD ranked its faces and endings, and with D3 chose the arrangement, and but for magnetic metals and some other magnets set the film's thinning and inner displacements and each slab's far face, which DFT holds as they are. r²SCAN+rVV10 in our DFT code (PAW, 480 eV, dipole correction) relaxed up to 6 Å on each side of the interface, and the same atoms of each slab alone, for up to three pairs of endings. The values are those of the pair with the highest work of separation less the cost of its two cuts, which is the potential's less what the bare slabs gain in DFT. Band edges are those of the unstrained bulk crystals in HSE06, plus any spin–orbit shift from r²SCAN in VASP, lined up by the atoms' potentials in each slab's middle, and followed to the interface along any field there.", "check_against_measurements": {"summary": "The barriers were compared with published measurements on 249 pairs, whatever face was measured and with a pair's two barriers related by its measured gap, and were 0.45 eV off for electrons and 0.53 for holes (root mean square), with the largest misses on wide gaps. Their differences between two substrates under one metal beat predicting none, though for electrons only narrowly without the gaps of over 5 eV, but those between two metals on one substrate didn't: they were 0.44 eV off against 0.38, though 70% of those measured at 0.2 eV or more had the right sign. The works were compared with those of 62 pairs, mostly from liquid drops on ceramics or glass and then raised by 28% (the median by which the solid metals' calculated surface energies exceed their liquids' measured surface tensions), and were 0.76 J/m² too high on average, most of all on nitrides, SiC and diamond, and their differences were worse than predicting none (1.04 against 0.54 J/m²). The dipole is unchecked. Where two metals' barriers were calculated to differ by 0.65 eV or more, the measured difference was typically a third of that, so a ranking of metals is the calculation's, and may not hold in real contacts. The 25 electron barriers that were calculated at 0.6 eV or less, with 1.5 eV or more for holes, were 0.5 eV too low on average. About a fifth of the library was added after this comparison: most of its magnets, ordered alloys and semimetals, every crystal of over 24 atoms, and those with Pr, Nd or a noble gas. Eleven electron barriers with those metals, seven of them Cr's, were then 0.77 eV off, or 0.43 without Cr on BN, which was 2.2 eV too low. Three more were stopped unfinished.", "properties": {"electron barrier": {"bar": "missed, with an error in a change of substrate of 0.63 eV, against a bar of 0.40 and 1.31 for predicting no change", "least_change_taken_as_resolved": "0.65 eV"}, "hole barrier": {"bar": "missed, with an error in a change of substrate of 0.80 eV, against a bar of 0.40 and 1.71 for predicting no change", "least_change_taken_as_resolved": "0.8 eV"}}, "failed": {"a barrier's change between two metals on one substrate": "an error of 0.44 eV, against a bar of 0.40 and 0.38 for predicting no change", "work of separation": "an error in a change of 1.04 J/m², against a bar of 0.45 and 0.54 for predicting no change"}}, "known_limit": "Against measurements of liquid metals on crystals with a gap, this method's works of separation did worse than predicting no change. They are those of ideal, clean faces, and can be many times the measured ones, above all on diamond, SiC and nitrides.", "warnings": ["Nothing tests how far the two crystals would react in time, or whether this interface could be grown. Other faces, endings or oxygen contents can give very different values."], "caution": "Some of these results are doubtful; see the notes after them.", "substrate": {"formula": "InN", "space_group": "P6_3mc", "lattice_lengths_A": [3.54, 3.54, 5.723], "face": "(11-20)", "cells_in_the_ending": 1, "outer_planes_before_relaxing": "In₂N₂, In₂N₂ at 1.8 Å", "on_the_relaxed_bare_face": "each element's outermost atom lies at a depth of 0.0 Å for N and 0.2 Å for In", "hse06_gap_eV": 0.68, "r2scan_rvv10_gap_without_spin_orbit_coupling_eV": 0.04, "spin_orbit_coupling_included": true, "bare_ionisation_energy_eV": 5.95, "bare_electron_affinity_eV": 5.27}, "film": {"formula": "CoGe2", "space_group": "Cmce", "lattice_lengths_A": [10.748, 5.582, 5.584], "face": "(110)", "cells_in_the_ending": 1, "outer_planes_before_relaxing": "CoGe, Ge₂ at 0.8 Å, CoGe at 1.5 Å, CoGe at 2.6 Å", "on_the_relaxed_bare_face": "each element's outermost atom lies at a depth of 0.0 Å for Ge and 0.4 Å for Co", "note": "The lattice lengths are the unstrained crystal's, and the bare levels the strained film's.", "bare_work_function_eV": 4.66}, "fit": "1 cell of CoGe₂(110) on 1 of InN(11-20), with [001] along [0001], in 35.1 Å² and 82 atoms; the film is strained by +2.5% and +1.3% in the plane and −1.2% along its normal", "values": {"electron_barrier_eV": -0.69, "hole_barrier_eV": 1.37, "work_of_separation_J_per_m2": 2.16, "shortest_distance_across_A": 1.88, "interface_dipole_eV": 0.08}, "standard_errors": {"work_of_separation_J_per_m2": 0.05, "electron_barrier_eV": 0.69, "hole_barrier_eV": 0.69, "interface_dipole_eV": 0.69, "shortest_distance_across_A": 0.01}, "definitions": {"electron_barrier_eV": "The substrate's conduction edge less the Fermi level.", "hole_barrier_eV": "The Fermi level less the substrate's valence edge.", "work_of_separation_J_per_m2": "The energy to part the interface into two relaxed slabs, with the film still strained.", "shortest_distance_across_A": "The shortest distance between an atom of the substrate and one of the film.", "interface_dipole_eV": "How far joining raises the film's levels against the substrate's, from where a common vacuum level puts them.", "standard_errors": "Rough allowances for tied endings, a field in a slab, charge in r²SCAN's bands or a semimetal's gap on the k-mesh. They aren't statistical, and leave out the method's own error."}, "search": ["the learned potential PET-MAD, with D3's dispersion, relaxed 48 placings of 3 pairs of endings, and has a work of separation of 2.08 J/m² for this one", "InN ends, before relaxing and in one cell of its face, in In₂N₂, In₂N₂ at 1.8 Å", "CoGe₂ ends, before relaxing and in one cell of its face, in CoGe, Ge₂ at 0.8 Å, CoGe at 1.5 Å, CoGe at 2.6 Å"], "other_endings": ["in the same DFT with CoGe₂ ending in Co, Ge₂ at 0.6 Å, CoGe at 1.3 Å, CoGe at 2.4 Å, which ranks 0.04 J/m² behind: electron barrier −0.79 eV, hole barrier 1.48 eV, dipole +0.10 eV and work of separation 2.27 J/m², with a bare work function of 4.58 eV for CoGe₂ and Co–N nearest across (its joined cell's furthest atom, of Ge, moved 0.28 Å; less sure, for charge in r²SCAN's own bands and a negative barrier)", "in the same DFT with CoGe₂ ending in Ge, CoGe at 1.0 Å, Ge₂ at 1.7 Å, CoGe at 2.4 Å, which ranks 0.50 J/m² behind: electron barrier −0.32 eV, hole barrier 1.00 eV, dipole −0.27 eV and work of separation 1.82 J/m², with a bare work function of 4.68 eV for CoGe₂ and Ge–N nearest across (its joined cell's furthest atom, of Ge, moved 0.52 Å; less sure, for charge in r²SCAN's own bands and a negative barrier)", "another pair of endings ties with the first, in this ranking or in the potential's alone, so its values could have come first"], "bonding": "shortest distance across 1.88 Å (Ge–N, the film's atom first); contacts within 1.17 times their covalent radii and 0.7 Å of both atoms' shortest: Ge–N 2.8 per nm² at 1.88 Å, Co–N 2.8 per nm² at 1.93 Å, Co–In 2.8 per nm² at 2.79 Å, Ge–In 2.8 per nm² at 2.81 Å", "structure": {"cell_A": [[5.723, 0.0, 0.0], [0.0, 6.132, 0.0], [0.0, 0.0, 48.0]], "symbols": "In In N N In In N N In In N N In In N N In In N N In In N N In In N N In In N N In In N N In In N N In In N N In In N N In In N N Ge Co Ge Ge Co Ge Ge Co Ge Ge Co Ge Ge Co Ge Ge Co Ge Ge Co Ge Ge Co Ge Ge Co Ge Ge Co Ge", "substrate_atoms": 52, "positions_from_the_learned_potential_A": [[5.6, 3.88, 7.24], [2.74, 2.25, 7.24], [3.57, 4.13, 6.99], [0.71, 2.0, 6.99], [0.01, 0.99, 8.74], [2.87, 5.14, 8.74], [3.57, 1.03, 8.79], [0.71, 5.1, 8.79], [0.0, 4.08, 10.58], [2.87, 2.05, 10.58], [3.56, 4.1, 10.54], [0.7, 2.03, 10.54], [0.01, 1.02, 12.32], [2.87, 5.11, 12.32], [3.57, 1.02, 12.32], [0.7, 5.11, 12.32], [0.01, 4.09, 14.09], [2.87, 2.04, 14.09], [3.57, 4.09, 14.09], [0.7, 2.04, 14.09], [0.01, 1.02, 15.86], [2.87, 5.11, 15.86], [3.57, 1.02, 15.86], [0.7, 5.11, 15.86], [0.01, 4.09, 17.63], [2.87, 2.04, 17.63], [3.57, 4.09, 17.63], [0.7, 2.04, 17.63], [0.01, 1.02, 19.4], [2.87, 5.11, 19.4], [3.57, 1.02, 19.4], [0.7, 5.11, 19.4], [0.01, 4.09, 21.17], [2.87, 2.04, 21.17], [3.57, 4.09, 21.17], [0.7, 2.04, 21.17], [0.01, 1.02, 22.94], [2.87, 5.11, 22.94], [3.57, 1.02, 22.94], [0.7, 5.11, 22.94], [5.72, 4.08, 24.66], [2.87, 2.02, 24.72], [3.56, 4.06, 24.71], [0.7, 2.05, 24.71], [5.7, 1.05, 26.45], [2.87, 5.05, 26.49], [3.55, 0.96, 26.51], [0.72, 5.17, 26.4], [0.0, 4.19, 28.09], [2.9, 1.83, 28.36], [3.59, 3.89, 28.13], [0.73, 2.1, 28.17], [2.21, 1.86, 41.01], [3.85, 0.27, 40.65], [5.35, 4.6, 40.26], [2.36, 4.58, 40.37], [3.91, 2.75, 39.64], [0.08, 1.28, 39.75], [2.96, 0.7, 38.59], [1.02, 5.36, 38.38], [5.34, 3.43, 37.86], [2.46, 3.44, 37.87], [1.03, 1.52, 37.33], [4.82, 6.09, 37.1], [1.95, 5.58, 36.16], [3.89, 4.02, 35.99], [5.31, 2.13, 35.44], [2.45, 2.11, 35.42], [3.87, 0.19, 34.84], [0.1, 4.77, 34.66], [2.96, 4.25, 33.76], [1.0, 2.69, 33.54], [5.3, 0.79, 32.99], [2.45, 0.77, 32.95], [1.05, 4.98, 32.43], [4.78, 3.48, 32.25], [1.95, 2.89, 31.27], [3.85, 1.38, 31.01], [5.42, 5.57, 30.57], [2.5, 5.63, 30.55], [3.85, 3.78, 30.04], [0.06, 1.98, 29.91]], "relaxed_positions_A": [[5.6, 3.88, 7.24], [2.74, 2.25, 7.24], [3.57, 4.13, 6.99], [0.71, 2.0, 6.99], [0.01, 0.99, 8.74], [2.87, 5.14, 8.74], [3.57, 1.03, 8.79], [0.71, 5.1, 8.79], [0.0, 4.08, 10.58], [2.87, 2.05, 10.58], [3.56, 4.1, 10.54], [0.7, 2.03, 10.54], [0.01, 1.02, 12.32], [2.87, 5.11, 12.32], [3.57, 1.02, 12.32], [0.7, 5.11, 12.32], [0.01, 4.09, 14.09], [2.87, 2.04, 14.09], [3.57, 4.09, 14.09], [0.7, 2.04, 14.09], [0.01, 1.02, 15.86], [2.87, 5.11, 15.86], [3.57, 1.02, 15.86], [0.7, 5.11, 15.86], [0.01, 4.09, 17.63], [2.87, 2.04, 17.63], [3.57, 4.09, 17.63], [0.7, 2.04, 17.63], [0.01, 1.02, 19.4], [2.87, 5.11, 19.4], [3.57, 1.02, 19.4], [0.7, 5.11, 19.4], [0.01, 4.09, 21.17], [2.87, 2.04, 21.17], [3.57, 4.09, 21.17], [0.7, 2.04, 21.17], [0.01, 1.02, 22.94], [2.87, 5.11, 22.94], [3.57, 1.02, 22.94], [0.7, 5.11, 22.94], [5.72, 4.09, 24.68], [2.87, 2.03, 24.73], [3.56, 4.07, 24.71], [0.71, 2.06, 24.7], [5.72, 1.06, 26.45], [2.88, 5.07, 26.5], [3.56, 0.98, 26.51], [0.73, 5.18, 26.41], [0.03, 4.23, 28.15], [2.93, 1.86, 28.37], [3.61, 3.92, 28.12], [0.76, 2.15, 28.14], [2.21, 1.8, 41.04], [3.85, 0.2, 40.68], [5.35, 4.53, 40.29], [2.36, 4.51, 40.39], [3.91, 2.68, 39.66], [0.08, 1.21, 39.77], [2.96, 0.63, 38.61], [1.02, 5.3, 38.4], [5.34, 3.36, 37.88], [2.46, 3.37, 37.9], [1.03, 1.45, 37.36], [4.82, 6.02, 37.12], [1.95, 5.51, 36.19], [3.89, 3.95, 36.01], [5.31, 2.06, 35.47], [2.45, 2.04, 35.44], [3.89, 0.11, 34.85], [0.11, 4.71, 34.67], [2.97, 4.19, 33.76], [1.01, 2.66, 33.55], [5.3, 0.76, 33.0], [2.45, 0.73, 32.98], [1.03, 4.92, 32.43], [4.79, 3.4, 32.24], [1.93, 2.87, 31.27], [3.85, 1.38, 30.96], [5.4, 5.56, 30.59], [2.48, 5.63, 30.59], [3.83, 3.79, 30.03], [0.08, 1.92, 29.88]], "largest_force_eV_per_A": 0.017}, "notes_on_the_results": {"warnings": ["r²SCAN all but closes InN's gap, so its edges are less sure.", "The Fermi level has reached r²SCAN's own conduction band, whose carriers hold it back, so the barriers are less sure. The edges are read just behind the relaxed atoms.", "A negative barrier's size isn't reliable, since the edges were corrected after the charge had settled, and the k-mesh misses the band's extremum. It means that there is little or no barrier, and that the other is about the gap."]}, "run_times": ["structure search with the learned potential PET-MAD and D3 (82 atoms): 183 s on 16 vCPUs (Intel Xeon).", "r²SCAN+rVV10 potentials and edges of a bulk crystal in our DFT code (4 atoms): 4 s on 16 vCPUs (AMD EPYC).", "HSE06 band edges of a bulk crystal in our DFT code (4 atoms): 6 s on 16 vCPUs (AMD EPYC).", "r²SCAN+rVV10 relaxation of a slab in our DFT code, 7 runs (30 to 82 atoms): 42 to 266 s each on 16 vCPUs (AMD EPYC, Intel Xeon).", "r²SCAN+rVV10 single point of a slab in our DFT code, 7 runs (30 to 82 atoms): 36 to 293 s each on 16 vCPUs (AMD EPYC, Intel Xeon)."]}